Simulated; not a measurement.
{"material": "P-43m Cu₃VSe₄(110) on F-43m InSb(110)", "family": "junctions of semiconductors and insulators", "design": {"substrate": "InSb", "film": "Cu3VSe4", "fit": 1}, "method": "One abrupt interface between two stoichiometric slabs in vacuum, at 0 K, with the film strained to the substrate. Indices are on the axes of each space group's standard setting. Each crystal was relaxed beforehand in r²SCAN+rVV10 in VASP. The learned potential PET-MAD ranked its faces and endings, and with D3 chose the arrangement, and but for magnetic metals and some other magnets set the film's thinning and inner displacements and each slab's far face, which DFT holds as they are. r²SCAN+rVV10 in our DFT code (PAW, 480 eV, dipole correction) relaxed up to 6 Å on each side of the interface, and the same atoms of each slab alone, for up to three pairs of endings. The values are those of the pair with the highest work of separation less the cost of its two cuts, which is the potential's less what the bare slabs gain in DFT. That pair's bare film is then compared, by its shape, with a table, made once beforehand, of the substrates that this library's calculations relaxed for the same cut of its face. Here the most like of them lies clearly above the lowest in a cell that tiles this one, of those with no more paired anions. So the film is also started from that lowest slab, strained to fit, and relaxed and run in the same way as the search's. It ends 0.15 J/m² lower, so the work of separation, the film's bare levels and the dipole are that film's. The field that carries the film's band edges to the interface in the joined cell is still fitted with the search's own film. Band edges are those of the unstrained bulk crystals in HSE06, plus any spin–orbit shift, lined up by the atoms' potentials in each slab's middle, and followed to the interface along any field there. The spin–orbit shifts of InSb are HSE06's own, on that build. They're how far the whole zone's edges move, against the mean potential, when the coupling is turned on. The spin–orbit shifts of Cu₃VSe₄ are from r²SCAN in VASP.", "check_against_measurements": {"summary": "The valence offsets were compared with published measurements on 103 pairs, whatever face was measured, and the conduction offsets on 40, many of them derived from measured gaps. They were 0.91 and 0.93 eV off (root mean square). Half of the valence offsets were within 0.38 eV, but 19 missed by over 1 eV, and the worst by 3.9 eV. Sorted afterwards, those with a face that is said to be made neutral by a partly filled plane, or with a warning of a field, did no better than predicting no change, and those with a gap of over 6 eV were about 1.2 eV off. The work and the dipole are unchecked. About a fifth of the library was added after this comparison: most of its magnets, ordered alloys and semimetals, every crystal of over 24 atoms, and those with Pr, Nd or a noble gas.", "properties": {"valence offset": {"bar": "missed, with a mean error in a change of 0.92 eV, against a bar of 0.35 and 1.76 for predicting no change", "least_change_taken_as_resolved": "0.95 eV"}, "conduction offset": {"bar": "missed, with a mean error in a change of 0.70 eV, against a bar of 0.35 and 1.42 for predicting no change", "least_change_taken_as_resolved": "0.95 eV"}}}, "known_limit": "Our DFT code often warns that a k-mesh, which is shifted off Γ, lacks the crystal's symmetry. For 107 bulk crystals with that warning, the HSE06 gaps were within 0.1 eV of VASP's. Its effect on the slabs is untested.", "warnings": ["Nothing tests how far the two crystals would react in time, or whether this interface could be grown. Other faces, endings or oxygen contents can give very different values."], "caution": "Some of these results are doubtful; see the notes after them.", "substrate": {"formula": "InSb", "space_group": "F-43m", "lattice_lengths_A": [6.528, 6.528, 6.528], "face": "(110)", "cells_in_the_ending": 1, "outer_planes_before_relaxing": "InSb, InSb at 2.3 Å", "on_the_relaxed_bare_face": "each element's outermost atom lies at a depth of 0.0 Å for Sb and 0.8 Å for In", "hse06_gap_eV": 0.06, "r2scan_rvv10_gap_without_spin_orbit_coupling_eV": 0.09, "spin_orbit_coupling_included": true, "bare_ionisation_energy_eV": 4.56, "bare_electron_affinity_eV": 4.5}, "film": {"formula": "Cu3VSe4", "space_group": "P-43m", "lattice_lengths_A": [5.546, 5.546, 5.546], "face": "(110)", "cells_in_the_ending": 1, "outer_planes_before_relaxing": "CuSe, CuVSe₂ at 2.0 Å (the cut goes through a plane of Cu₂Se₂, and leaves it partly filled, with CuSe)", "on_the_relaxed_bare_face": "each element's outermost atom lies at a depth of 0.0 Å for Se, 1.8 Å for V and 1.8 Å for Cu", "note": "The lattice lengths are the unstrained crystal's, and the bare levels the strained film's.", "hse06_gap_eV": 1.7, "r2scan_rvv10_gap_without_spin_orbit_coupling_eV": 0.99, "spin_orbit_coupling_included": true, "bare_ionisation_energy_eV": 6.66, "bare_electron_affinity_eV": 4.96}, "fit": "2 cells of Cu₃VSe₄(110) on 3 of InSb(110), with [1-10] along [1-1-2], in 90.4 Å² and 156 atoms; the film is strained by +1.9% and +1.9% in the plane and −1.2% along its normal", "values": {"valence_offset_eV": -0.45, "conduction_offset_eV": 1.18, "work_of_separation_J_per_m2": 0.45, "shortest_distance_across_A": 2.47, "interface_dipole_eV": null, "alignment": "straddling (type I), with the lower conduction edge in InSb and the higher valence edge in InSb"}, "standard_errors": {"valence_offset_eV": 0.2, "conduction_offset_eV": 0.2, "interface_dipole_eV": null}, "definitions": {"valence_offset_eV": "The film's valence edge less the substrate's.", "conduction_offset_eV": "The film's conduction edge less the substrate's.", "work_of_separation_J_per_m2": "The energy to part the interface into two relaxed slabs, with the film still strained.", "shortest_distance_across_A": "The shortest distance between an atom of the substrate and one of the film.", "interface_dipole_eV": "How far joining raises the film's levels against the substrate's, from where a common vacuum level puts them.", "standard_errors": "Rough allowances for tied endings, a field in a slab, charge in r²SCAN's bands or a semimetal's gap on the k-mesh. They aren't statistical, and leave out the method's own error."}, "search": ["the learned potential PET-MAD, with D3's dispersion, relaxed 32 placings, and has a work of separation of 0.62 J/m² for this one, against its own bare slabs", "InSb ends, before relaxing and in one cell of its face, in InSb, InSb at 2.3 Å", "Cu₃VSe₄ ends, before relaxing and in one cell of its face, in CuSe, CuVSe₂ at 2.0 Å (the cut goes through a plane of Cu₂Se₂, and leaves it partly filled, with CuSe)"], "other_endings": [], "bonding": "shortest distance across 2.47 Å (Cu–Sb, the film's atom first); contacts within 1.17 times their covalent radii and 0.7 Å of both atoms' shortest: Cu–Sb 2.2 per nm² at 2.47–2.56 Å, Cu–In 1.1 per nm² at 2.73 Å, Se–In 1.1 per nm² at 2.75 Å", "structure": {"cell_A": [[4.616, 6.528, 0.0], [-9.231, 6.528, 0.0], [0.0, 0.0, 60.48]], "symbols": "In Sb In Sb In Sb In Sb In Sb In Sb In Sb In Sb In Sb In Sb In Sb In Sb In Sb In Sb In Sb In Sb In Sb In Sb In Sb In Sb In Sb In Sb In Sb In Sb In Sb In Sb In Sb In Sb In Sb In Sb Cu Se Cu V Se Se Se Cu Cu Se Cu V Se Se Se Cu Cu Se Cu V Se Se Se Cu Cu Se Cu V Se Se Se Cu Cu Se Cu V Se Se Se Cu Cu Se Cu V Se Se Se Cu Cu Se Cu V Se Se Se Cu Cu Se Cu V Se Se Se Cu Cu Se Cu V Se Se Se Cu Cu Se Cu V Se Se Se Cu Cu Se Cu V Se Se Se Cu Cu Se Cu V Se Se Se Cu", "substrate_atoms": 60, "positions_from_the_learned_potential_A": [[-2.31, 10.26, 8.04], [-4.62, 11.63, 7.23], [-4.61, 6.47, 9.73], [-2.3, 8.11, 9.82], [-2.31, 9.79, 12.1], [-4.62, 11.42, 12.1], [-4.62, 6.53, 14.4], [-2.31, 8.16, 14.4], [-2.31, 9.79, 16.71], [-4.62, 11.42, 16.71], [-4.62, 6.53, 19.02], [-2.31, 8.16, 19.02], [-2.31, 9.79, 21.33], [-4.62, 11.42, 21.33], [-4.62, 6.53, 23.64], [-2.31, 8.16, 23.64], [-2.23, 9.7, 26.07], [-4.55, 11.35, 25.89], [-4.76, 6.96, 28.03], [-2.26, 8.29, 28.59], [2.3, 3.73, 8.04], [0.0, 5.1, 7.23], [-4.61, 13.0, 9.73], [-6.92, 8.11, 9.82], [2.31, 3.26, 12.1], [-0.0, 4.9, 12.1], [0.0, 0.0, 14.4], [-6.92, 8.16, 14.4], [-6.92, 9.79, 16.71], [-0.0, 4.9, 16.71], [0.0, 0.0, 19.02], [-6.92, 8.16, 19.02], [2.31, 3.26, 21.33], [-0.0, 4.9, 21.33], [0.0, 0.0, 23.64], [-6.92, 8.16, 23.64], [-6.89, 9.76, 25.94], [-0.06, 4.72, 25.79], [0.01, 0.44, 27.66], [-7.03, 8.56, 28.43], [-2.31, 3.73, 8.04], [-4.62, 5.1, 7.23], [0.01, 6.47, 9.73], [2.31, 8.11, 9.82], [-2.31, 3.26, 12.1], [-4.62, 4.9, 12.1], [0.0, 6.53, 14.4], [-2.31, 1.63, 14.4], [-2.31, 3.26, 16.71], [-4.62, 4.9, 16.71], [0.0, 6.53, 19.02], [2.31, 8.16, 19.02], [-2.31, 3.26, 21.33], [-4.62, 4.9, 21.33], [0.0, 6.53, 23.64], [-2.31, 1.63, 23.64], [-2.42, 3.21, 25.97], [-4.63, 4.97, 25.99], [-0.22, 6.57, 27.81], [2.04, 8.11, 28.28], [-3.45, 7.04, 52.76], [-3.14, 9.25, 53.25], [0.33, 6.88, 51.36], [-1.97, 8.51, 51.34], [-1.97, 6.08, 51.3], [0.17, 9.28, 51.44], [-3.08, 9.32, 49.44], [-0.82, 10.15, 49.45], [-3.19, 6.91, 49.41], [-5.42, 6.03, 49.4], [-1.99, 3.61, 47.49], [-4.29, 5.24, 47.49], [0.33, 9.42, 47.49], [-2.07, 6.02, 47.49], [-5.41, 6.03, 45.58], [-3.16, 6.89, 45.55], [-0.86, 10.15, 45.55], [-3.11, 9.29, 45.52], [0.32, 6.88, 43.62], [-1.99, 8.5, 43.61], [-1.98, 6.15, 43.61], [0.23, 9.28, 43.62], [-3.1, 9.29, 41.71], [-0.86, 10.15, 41.68], [-3.17, 6.89, 41.68], [-5.41, 6.03, 41.65], [-1.99, 3.61, 39.74], [-4.29, 5.24, 39.74], [0.33, 9.42, 39.74], [-2.07, 6.02, 39.74], [-5.41, 6.03, 37.83], [-3.16, 6.89, 37.8], [-0.86, 10.15, 37.8], [-3.11, 9.29, 37.77], [0.32, 6.88, 35.87], [-1.99, 8.5, 35.87], [-1.98, 6.15, 35.87], [0.23, 9.28, 35.87], [-3.14, 9.25, 33.96], [-0.88, 10.05, 33.91], [-3.27, 6.83, 33.93], [-5.53, 5.92, 33.9], [-1.96, 3.79, 32.1], [-4.43, 5.11, 31.99], [0.45, 9.29, 32.07], [-2.4, 6.13, 31.82], [-5.82, 5.56, 30.16], [-1.01, 9.75, 30.29], [1.17, 3.78, 52.76], [1.48, 5.99, 53.25], [-4.29, 10.14, 51.36], [2.65, 5.24, 51.34], [-6.58, 9.35, 51.3], [-4.44, 12.54, 51.44], [1.54, 6.05, 49.44], [3.8, 6.88, 49.45], [1.43, 3.65, 49.41], [-0.8, 2.76, 49.4], [-6.6, 6.88, 47.49], [0.32, 1.97, 47.49], [-4.29, 12.68, 47.49], [-6.69, 9.28, 47.49], [-0.8, 2.76, 45.58], [1.45, 3.62, 45.55], [3.75, 6.89, 45.55], [1.51, 6.03, 45.52], [-4.3, 10.14, 43.62], [2.63, 5.24, 43.61], [-6.59, 9.42, 43.61], [-4.38, 12.54, 43.62], [1.51, 6.03, 41.71], [3.76, 6.89, 41.68], [1.45, 3.63, 41.68], [-0.8, 2.76, 41.65], [-6.6, 6.88, 39.74], [0.32, 1.97, 39.74], [-4.29, 12.68, 39.74], [-6.69, 9.28, 39.74], [-0.8, 2.76, 37.83], [1.45, 3.62, 37.8], [3.75, 6.89, 37.8], [1.51, 6.03, 37.77], [-4.3, 10.14, 35.87], [2.63, 5.24, 35.87], [-6.59, 9.42, 35.87], [-4.38, 12.54, 35.87], [1.53, 6.06, 33.96], [3.75, 6.98, 33.91], [1.49, 3.68, 33.99], [-0.78, 2.87, 34.02], [-6.8, 6.79, 32.03], [0.42, 2.25, 32.09], [-4.58, 12.98, 31.7], [-6.58, 9.19, 32.16], [-0.31, 3.63, 30.39], [-0.89, 1.36, 30.07]], "relaxed_positions_A": [[-2.31, 10.26, 8.04], [-4.62, 11.63, 7.23], [-4.61, 6.47, 9.73], [-2.3, 8.11, 9.82], [-2.31, 9.79, 12.1], [-4.62, 11.42, 12.1], [-4.62, 6.53, 14.4], [-2.31, 8.16, 14.4], [-2.31, 9.79, 16.71], [-4.62, 11.42, 16.71], [-4.62, 6.53, 19.02], [-2.31, 8.16, 19.02], [-2.31, 9.79, 21.33], [-4.62, 11.42, 21.33], [-4.62, 6.53, 23.64], [-2.31, 8.16, 23.64], [-2.22, 9.69, 26.07], [-4.54, 11.36, 25.91], [-4.73, 6.97, 28.02], [-2.24, 8.29, 28.6], [2.3, 3.73, 8.04], [0.0, 5.1, 7.23], [-4.61, 13.0, 9.73], [-6.92, 8.11, 9.82], [2.31, 3.26, 12.1], [0.0, 4.9, 12.1], [0.0, 0.0, 14.4], [-6.92, 8.16, 14.4], [-6.92, 9.79, 16.71], [0.0, 4.9, 16.71], [0.0, 0.0, 19.02], [-6.92, 8.16, 19.02], [2.31, 3.26, 21.33], [0.0, 4.9, 21.33], [0.0, 0.0, 23.64], [-6.92, 8.16, 23.64], [-6.88, 9.76, 25.94], [-0.05, 4.71, 25.79], [0.03, 0.43, 27.71], [-6.99, 8.58, 28.44], [-2.31, 3.73, 8.04], [-4.62, 5.1, 7.23], [0.01, 6.47, 9.73], [2.31, 8.11, 9.82], [-2.31, 3.26, 12.1], [-4.62, 4.9, 12.1], [0.0, 6.53, 14.4], [-2.31, 1.63, 14.4], [-2.31, 3.26, 16.71], [-4.62, 4.9, 16.71], [0.0, 6.53, 19.02], [2.31, 8.16, 19.02], [-2.31, 3.26, 21.33], [-4.62, 4.9, 21.33], [0.0, 6.53, 23.64], [-2.31, 1.63, 23.64], [-2.41, 3.2, 25.97], [-4.62, 4.96, 25.99], [-0.2, 6.55, 27.82], [2.04, 8.11, 28.29], [-3.45, 7.07, 52.76], [-3.14, 9.27, 53.25], [0.33, 6.9, 51.36], [-1.97, 8.53, 51.34], [-1.97, 6.11, 51.29], [0.17, 9.3, 51.44], [-3.08, 9.34, 49.44], [-0.82, 10.17, 49.45], [-3.19, 6.94, 49.41], [-5.42, 6.05, 49.39], [-1.99, 3.64, 47.49], [-4.3, 5.26, 47.49], [0.33, 9.44, 47.49], [-2.08, 6.04, 47.49], [-5.41, 6.05, 45.58], [-3.17, 6.91, 45.55], [-0.86, 10.18, 45.55], [-3.11, 9.31, 45.52], [0.32, 6.9, 43.62], [-1.99, 8.53, 43.61], [-1.98, 6.18, 43.61], [0.23, 9.3, 43.62], [-3.11, 9.32, 41.7], [-0.86, 10.18, 41.68], [-3.17, 6.91, 41.68], [-5.42, 6.05, 41.65], [-1.99, 3.64, 39.74], [-4.3, 5.26, 39.74], [0.33, 9.44, 39.74], [-2.08, 6.04, 39.74], [-5.41, 6.05, 37.83], [-3.17, 6.91, 37.8], [-0.86, 10.18, 37.8], [-3.11, 9.31, 37.77], [0.32, 6.9, 35.87], [-1.99, 8.53, 35.87], [-1.98, 6.18, 35.86], [0.23, 9.3, 35.87], [-3.14, 9.27, 33.96], [-0.87, 10.07, 33.91], [-3.28, 6.87, 33.93], [-5.53, 5.94, 33.91], [-1.96, 3.8, 32.11], [-4.43, 5.12, 32.0], [0.43, 9.29, 32.05], [-2.39, 6.13, 31.85], [-5.81, 5.59, 30.15], [-1.02, 9.78, 30.28], [1.17, 3.8, 52.76], [1.48, 6.01, 53.25], [-4.29, 10.16, 51.36], [2.65, 5.27, 51.34], [-6.58, 9.37, 51.29], [-4.44, 12.56, 51.44], [1.53, 6.08, 49.44], [3.8, 6.91, 49.45], [1.43, 3.67, 49.41], [-0.8, 2.79, 49.39], [-6.6, 6.9, 47.49], [0.32, 2.0, 47.49], [-4.29, 12.7, 47.49], [-6.69, 9.3, 47.49], [-0.8, 2.79, 45.58], [1.45, 3.65, 45.55], [3.75, 6.91, 45.55], [1.51, 6.05, 45.52], [-4.3, 10.17, 43.62], [2.63, 5.26, 43.61], [-6.59, 9.44, 43.61], [-4.38, 12.57, 43.62], [1.51, 6.05, 41.7], [3.76, 6.91, 41.68], [1.45, 3.65, 41.68], [-0.8, 2.79, 41.65], [-6.6, 6.9, 39.74], [0.32, 2.0, 39.74], [-4.29, 12.7, 39.74], [-6.69, 9.3, 39.74], [-0.8, 2.79, 37.83], [1.45, 3.65, 37.8], [3.75, 6.91, 37.8], [1.51, 6.05, 37.77], [-4.3, 10.17, 35.87], [2.63, 5.26, 35.87], [-6.59, 9.44, 35.86], [-4.38, 12.57, 35.87], [1.52, 6.09, 33.96], [3.74, 7.0, 33.92], [1.51, 3.7, 33.98], [-0.77, 2.89, 34.03], [-6.78, 6.82, 32.03], [0.41, 2.26, 32.1], [-4.57, 12.98, 31.73], [-6.58, 9.22, 32.15], [-0.34, 3.59, 30.37], [-0.91, 1.33, 30.11]], "largest_force_eV_per_A": 0.024}, "notes_on_the_results": {"warnings": ["Spin–orbit coupling may close or invert InSb's gap, so its edges may be out by a few tenths of an eV.", "Cu₃VSe₄'s bare levels, and so the dipole, are those of its partly filled plane, and may be far from a real surface's. So may the line-up, where the crystals hardly bond.", "In r²SCAN's narrower gaps the two crystals' bands overlap, so charge that passes between them may make the offsets too small.", "Alone, the slab of Cu₃VSe₄ has rearranged, moving an atom of Cu by 4.0 Å. Its bare levels are that slab's, and the work is measured against it.", "The joined cell is the search's own, and wasn't started again from the lower bare film, so it may not be the lowest. A lower one would have a higher work, and could have another line-up and dipole.", "The comparison with measurements had each search's own bare slabs and joined cell, so it doesn't test a work that is found this way.", "The comparison with measurements had no search of the whole zone, and took every spin–orbit shift from r²SCAN, so it doesn't test how the edges of InSb are found here."], "why_null": "Values of interface_dipole_eV that aren't known to be sound are left out."}, "run_times": ["structure search with the learned potential PET-MAD and D3 (156 atoms): 171 s on 16 vCPUs (Intel Xeon).", "r²SCAN+rVV10 potentials and edges of a bulk crystal in our DFT code, 2 runs (2 to 8 atoms): 5 to 6 s each on 16 vCPUs (AMD EPYC, Intel Xeon).", "HSE06 band edges of a bulk crystal in our DFT code, 2 runs (2 to 8 atoms): 6 to 11 s each on 16 vCPUs (AMD EPYC, Intel Xeon).", "r²SCAN+rVV10 relaxation of a slab in our DFT code, 3 runs (60 to 156 atoms): 143 to 786 s each on 16 vCPUs (Intel Xeon).", "r²SCAN+rVV10 single point of a slab in our DFT code, 3 runs (60 to 156 atoms): 45 to 744 s each on 16 vCPUs (Intel Xeon).", "r²SCAN+rVV10 relaxation of the film that starts from the table's slab in our DFT code (96 atoms): 238 s on 16 vCPUs (Intel Xeon).", "r²SCAN+rVV10 single point of the film that starts from the table's slab in our DFT code (96 atoms): 125 s on 16 vCPUs (Intel Xeon).", "HSE06 band edges of InSb, at listed points and over the zone, in our DFT code (2 atoms): 8 s on 16 vCPUs (AMD EPYC).", "HSE06 band edges of InSb over the zone, without and with spin–orbit coupling, each started from r²SCAN, in our DFT code (2 atoms): 74 s on 16 vCPUs (Intel Xeon).", "HSE06 band edges of Cu₃VSe₄, at listed points and over the zone, in our DFT code (8 atoms): 19 s on 16 vCPUs (AMD EPYC)."]}